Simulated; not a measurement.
{"material": "P-4m2 AlGaAs₂(100) [zincblende (110)] on Pnma GdScO₃(001)", "family": "junctions of semiconductors and insulators", "design": {"substrate": "GdScO3", "film": "AlGaAs2", "fit": 1}, "method": "One abrupt interface between two stoichiometric slabs in vacuum, at 0 K, with the film strained to the substrate. Indices are on the axes of each space group's standard setting. Each crystal was relaxed beforehand in r²SCAN+rVV10 in VASP. The learned potential PET-MAD ranked its faces and endings, and with D3 chose the arrangement, and but for magnetic metals and some other magnets set the film's thinning and inner displacements and each slab's far face, which DFT holds as they are. r²SCAN+rVV10 in our DFT code (PAW, 480 eV, dipole correction) relaxed up to 6 Å on each side of the interface, and the same atoms of each slab alone, for up to three pairs of endings. The values are those of the pair with the highest work of separation less the cost of its two cuts, which is the potential's less what the bare slabs gain in DFT. That pair's bare substrate is then looked up in a table, made once beforehand, of the slabs that this library's calculations relaxed for the same cut of that face. The lowest in the same cell and on the same k-mesh is taken, unless one on another mesh, or in a smaller cell that tiles this one, is clearly lower. Any with more paired anions is passed over. The table's slab is run as it stands, in this cell and on this k-mesh, and here it's 0.08 J/m² lower than the search's own. So the work of separation, the substrate's bare levels and the dipole are that slab's. The bare film is the search's own, and may not be its lowest. The field that carries the joined cell's band edges to the interface is still fitted with the search's own slab. Band edges are those of the unstrained bulk crystals in HSE06, plus any spin–orbit shift, lined up by the atoms' potentials in each slab's middle, and followed to the interface along any field there. The spin–orbit shifts of GdScO₃ and AlGaAs₂ are from r²SCAN in VASP.", "check_against_measurements": {"summary": "The valence offsets were compared with published measurements on 103 pairs, whatever face was measured, and the conduction offsets on 40, many of them derived from measured gaps. They were 0.91 and 0.93 eV off (root mean square). Half of the valence offsets were within 0.38 eV, but 19 missed by over 1 eV, and the worst by 3.9 eV. Sorted afterwards, those with a face that is said to be made neutral by a partly filled plane, or with a warning of a field, did no better than predicting no change, and those with a gap of over 6 eV were about 1.2 eV off. The work and the dipole are unchecked. About a fifth of the library was added after this comparison: most of its magnets, ordered alloys and semimetals, every crystal of over 24 atoms, and those with Pr, Nd or a noble gas.", "properties": {"valence offset": {"bar": "missed, with a mean error in a change of 0.92 eV, against a bar of 0.35 and 1.76 for predicting no change", "least_change_taken_as_resolved": "0.95 eV"}, "conduction offset": {"bar": "missed, with a mean error in a change of 0.70 eV, against a bar of 0.35 and 1.42 for predicting no change", "least_change_taken_as_resolved": "0.95 eV"}}}, "known_limit": "Where our DFT code holds a lanthanide's 4f shell in the core, it uses pslibrary's PAW files with an added f projector. That projector was set by agreement with VASP, so a repeat in VASP isn't wholly independent.", "warnings": ["Under this face, AlGaAs₂'s ordered cell has planes with unlike shares of Ga and Al, where a random alloy's are alike. So its bare levels and the values belong to this ordering and ending, and needn't be the alloy's.", "The 4f electrons of Gd are held in the core, as for a trivalent atom, by pslibrary's PAW files with an added f projector that was set by agreement with VASP.", "AlGaAs₂ is a small ordered cell, which stands for a crystal whose mixed atoms are usually disordered. Its gap and band edges may differ from a random one's by a few tenths of an eV.", "Nothing tests how far the two crystals would react in time, or whether this interface could be grown. Other faces, endings or oxygen contents can give very different values."], "caution": "Some of these results are doubtful; see the notes after them.", "substrate": {"formula": "GdScO3", "space_group": "Pnma", "lattice_lengths_A": [5.74, 7.91, 5.451], "face": "(001)", "cells_in_the_ending": 1, "outer_planes_before_relaxing": "O₂, O at 0.4 Å, Gd₂Sc₂ at 1.0 Å, O at 1.7 Å", "on_the_relaxed_bare_face": "each element's outermost atom lies at a depth of 0.0 Å for O, 0.5 Å for Gd and 0.8 Å for Sc", "hse06_gap_eV": 6.28, "r2scan_rvv10_gap_without_spin_orbit_coupling_eV": 5.03, "spin_orbit_coupling_included": true, "bare_ionisation_energy_eV": 6.42, "bare_electron_affinity_eV": 0.15}, "film": {"formula": "AlGaAs2", "space_group": "P-4m2", "lattice_lengths_A": [3.996, 3.996, 5.672], "face": "(100)", "cells_in_the_ending": 1, "outer_planes_before_relaxing": "AlAs, GaAs at 2.0 Å", "on_the_relaxed_bare_face": "each element's outermost atom lies at a depth of 0.0 Å for As, 0.7 Å for Al and 2.1 Å for Ga", "note": "The lattice lengths are the unstrained crystal's, and the bare levels the strained film's.", "hse06_gap_eV": 1.75, "r2scan_rvv10_gap_without_spin_orbit_coupling_eV": 1.46, "spin_orbit_coupling_included": true, "bare_ionisation_energy_eV": 5.42, "bare_electron_affinity_eV": 3.67}, "fit": "2 cells of AlGaAs₂(100) on 1 of GdScO₃(001), with [001] along [100], in 45.4 Å² and 118 atoms; the film is strained by +1.2% and −1.0% in the plane and −0.2% along its normal", "values": {"valence_offset_eV": 2.77, "conduction_offset_eV": -1.76, "work_of_separation_J_per_m2": 1.98, "shortest_distance_across_A": 1.83, "interface_dipole_eV": 1.76, "alignment": "straddling (type I), with the lower conduction edge in AlGaAs₂ and the higher valence edge in AlGaAs₂"}, "standard_errors": {}, "definitions": {"valence_offset_eV": "The film's valence edge less the substrate's.", "conduction_offset_eV": "The film's conduction edge less the substrate's.", "work_of_separation_J_per_m2": "The energy to part the interface into two relaxed slabs, with the film still strained.", "shortest_distance_across_A": "The shortest distance between an atom of the substrate and one of the film.", "interface_dipole_eV": "How far joining raises the film's levels against the substrate's, from where a common vacuum level puts them."}, "search": ["the learned potential PET-MAD, with D3's dispersion, relaxed 32 placings of 2 pairs of endings, and has a work of separation of 2.14 J/m² for this one, against its own bare slabs", "GdScO₃ ends, before relaxing and in one cell of its face, in O₂, O at 0.4 Å, Gd₂Sc₂ at 1.0 Å, O at 1.7 Å", "AlGaAs₂ ends, before relaxing and in one cell of its face, in AlAs, GaAs at 2.0 Å", "AlGaAs₂'s indices are on its ordered cell's axes, and its (100) is the (110) face of its parent zincblende", "the potential has no spin, and was given Y in place of Gd"], "other_endings": ["with AlGaAs₂ ending in GaAs, AlAs at 2.0 Å, the search's own cells rank 0.58 J/m² behind in the same DFT, and that pair was taken no further"], "bonding": "shortest distance across 1.83 Å (Al–O, the film's atom first); contacts within 1.17 times their covalent radii and 0.7 Å of both atoms' shortest: Al–O 6.6 per nm² at 1.83–1.84 Å, As–Sc 4.4 per nm² at 2.77 Å, As–Gd 8.8 per nm² at 3.17–3.21 Å", "structure": {"cell_A": [[5.74, 0.0, 0.0], [0.0, 7.91, 0.0], [0.0, 0.0, 56.0]], "symbols": "O O O Gd Sc Sc Gd O O O O O O Gd Sc Sc Gd O O O O O O Gd Sc Sc Gd O O O O O O Gd Sc Sc Gd O O O O O O Gd Sc Sc Gd O O O O O O Gd Sc Sc Gd O O O O O O Gd Sc Sc Gd O O O Ga As Al As Ga As Al As Ga As Al As Ga As Al As Ga As Al As Ga As Al As Ga As Al As Ga As Al As Ga As Al As Ga As Al As Ga As Al As Ga As Al As", "substrate_atoms": 70, "positions_from_the_learned_potential_A": [[2.09, 3.77, 7.29], [2.09, 0.19, 7.29], [0.33, 5.93, 7.55], [3.09, 1.98, 8.02], [0.23, 7.87, 8.07], [0.22, 4.0, 8.06], [2.61, 5.93, 8.07], [5.37, 1.98, 8.34], [4.08, 4.5, 9.13], [4.08, 7.36, 9.13], [1.09, 4.39, 9.82], [1.09, 7.46, 9.82], [2.53, 1.98, 10.09], [5.37, 5.93, 10.6], [2.91, 7.89, 10.76], [2.91, 3.97, 10.76], [0.37, 1.98, 10.87], [3.21, 5.93, 11.46], [4.62, 3.38, 11.8], [4.62, 0.58, 11.8], [1.76, 3.44, 12.42], [1.76, 0.51, 12.42], [0.3, 5.93, 12.78], [3.23, 1.98, 13.36], [0.0, 0.0, 13.46], [0.0, 3.95, 13.46], [2.51, 5.93, 13.56], [5.44, 1.98, 14.14], [3.98, 4.47, 14.5], [3.98, 7.4, 14.5], [1.11, 4.47, 15.14], [1.11, 7.4, 15.14], [2.57, 1.98, 15.5], [5.38, 5.93, 16.08], [2.87, 0.0, 16.18], [2.87, 3.95, 16.18], [0.36, 1.98, 16.28], [3.17, 5.93, 16.86], [4.63, 3.44, 17.23], [4.63, 0.51, 17.23], [1.76, 3.44, 17.87], [1.76, 0.51, 17.87], [0.3, 5.93, 18.23], [3.23, 1.98, 18.81], [0.0, 0.0, 18.91], [0.0, 3.95, 18.91], [2.51, 5.93, 19.01], [5.44, 1.98, 19.59], [3.98, 4.47, 19.95], [3.98, 7.4, 19.95], [1.16, 4.49, 20.58], [1.15, 7.38, 20.59], [2.56, 1.98, 20.94], [5.38, 5.93, 21.47], [2.89, 0.02, 21.65], [2.89, 3.93, 21.65], [0.39, 1.97, 21.64], [3.19, 5.93, 22.35], [4.79, 3.57, 22.45], [4.78, 0.39, 22.45], [1.79, 3.41, 23.41], [1.77, 0.56, 23.4], [0.34, 5.93, 23.66], [2.68, 1.96, 24.83], [5.58, 7.9, 24.19], [5.58, 3.96, 24.2], [2.48, 5.92, 24.42], [4.94, 1.98, 24.95], [4.07, 4.66, 25.34], [4.04, 7.23, 25.33], [2.91, 3.92, 48.01], [4.09, 5.9, 48.71], [5.34, 5.9, 46.59], [1.04, 3.92, 46.47], [2.5, 3.93, 44.48], [3.96, 5.91, 44.52], [5.35, 5.9, 42.51], [1.05, 3.93, 42.51], [2.48, 3.94, 40.52], [3.93, 5.92, 40.52], [5.35, 5.9, 38.52], [1.05, 3.93, 38.52], [2.48, 3.94, 36.53], [3.93, 5.92, 36.53], [5.35, 5.9, 34.53], [1.05, 3.93, 34.53], [2.48, 3.94, 32.54], [3.93, 5.92, 32.54], [5.38, 5.92, 30.56], [1.04, 3.93, 30.57], [2.49, 3.98, 28.61], [3.93, 5.92, 28.61], [4.84, 5.95, 26.37], [1.12, 4.03, 26.64], [2.91, 7.88, 48.01], [4.09, 1.94, 48.71], [5.34, 1.95, 46.59], [1.04, 7.88, 46.47], [2.5, 7.88, 44.48], [3.96, 1.95, 44.52], [5.35, 1.95, 42.51], [1.05, 7.88, 42.51], [2.48, 7.9, 40.52], [3.93, 1.97, 40.52], [5.35, 1.95, 38.52], [1.05, 7.88, 38.52], [2.48, 7.9, 36.53], [3.93, 1.97, 36.53], [5.35, 1.95, 34.53], [1.05, 7.88, 34.53], [2.48, 7.9, 32.54], [3.93, 1.97, 32.54], [5.33, 1.97, 30.52], [1.04, 0.01, 30.57], [2.49, 7.87, 28.61], [3.89, 1.97, 28.51], [5.54, 1.98, 26.67], [1.1, 7.82, 26.64]], "relaxed_positions_A": [[2.09, 3.77, 7.29], [2.09, 0.19, 7.29], [0.33, 5.93, 7.55], [3.09, 1.98, 8.02], [0.23, 7.87, 8.07], [0.22, 4.0, 8.06], [2.61, 5.93, 8.07], [5.37, 1.98, 8.34], [4.08, 4.5, 9.13], [4.08, 7.36, 9.13], [1.09, 4.39, 9.82], [1.09, 7.46, 9.82], [2.53, 1.98, 10.09], [5.37, 5.93, 10.6], [2.91, 7.89, 10.76], [2.91, 3.97, 10.76], [0.37, 1.98, 10.87], [3.21, 5.93, 11.46], [4.62, 3.38, 11.8], [4.62, 0.58, 11.8], [1.76, 3.44, 12.42], [1.76, 0.51, 12.42], [0.3, 5.93, 12.78], [3.23, 1.98, 13.36], [0.0, 0.0, 13.46], [0.0, 3.95, 13.46], [2.51, 5.93, 13.56], [5.44, 1.98, 14.14], [3.98, 4.47, 14.5], [3.98, 7.4, 14.5], [1.11, 4.47, 15.14], [1.11, 7.4, 15.14], [2.57, 1.98, 15.5], [5.38, 5.93, 16.08], [2.87, 0.0, 16.18], [2.87, 3.95, 16.18], [0.36, 1.98, 16.28], [3.17, 5.93, 16.86], [4.63, 3.44, 17.23], [4.63, 0.51, 17.23], [1.76, 3.44, 17.87], [1.76, 0.51, 17.87], [0.3, 5.93, 18.23], [3.23, 1.98, 18.81], [0.0, 0.0, 18.91], [0.0, 3.95, 18.91], [2.51, 5.93, 19.01], [5.44, 1.98, 19.59], [3.98, 4.47, 19.95], [3.98, 7.4, 19.95], [1.15, 4.45, 20.58], [1.15, 7.41, 20.58], [2.59, 1.98, 20.97], [5.37, 5.93, 21.5], [2.89, 0.02, 21.67], [2.89, 3.93, 21.67], [0.4, 1.98, 21.68], [3.14, 5.93, 22.33], [4.77, 3.6, 22.48], [4.77, 0.36, 22.48], [1.77, 3.41, 23.42], [1.77, 0.55, 23.41], [0.29, 5.93, 23.71], [2.7, 1.98, 24.89], [5.57, 7.9, 24.23], [5.58, 3.96, 24.23], [2.48, 5.93, 24.46], [4.98, 1.98, 24.98], [4.07, 4.64, 25.38], [4.06, 7.23, 25.38], [2.91, 3.93, 48.08], [4.09, 5.91, 48.78], [5.35, 5.91, 46.66], [1.05, 3.94, 46.54], [2.51, 3.94, 44.54], [3.97, 5.92, 44.59], [5.36, 5.92, 42.57], [1.06, 3.94, 42.57], [2.49, 3.95, 40.58], [3.94, 5.93, 40.58], [5.36, 5.92, 38.58], [1.06, 3.94, 38.58], [2.49, 3.95, 36.59], [3.94, 5.93, 36.59], [5.36, 5.92, 34.6], [1.06, 3.94, 34.6], [2.49, 3.95, 32.6], [3.94, 5.93, 32.6], [5.39, 5.93, 30.62], [1.06, 3.93, 30.62], [2.51, 3.99, 28.66], [3.95, 5.93, 28.66], [4.87, 5.93, 26.41], [1.12, 4.05, 26.68], [2.91, 7.89, 48.08], [4.09, 1.96, 48.78], [5.35, 1.96, 46.66], [1.05, 7.89, 46.54], [2.51, 7.89, 44.54], [3.97, 1.96, 44.59], [5.36, 1.96, 42.57], [1.06, 7.89, 42.57], [2.49, 7.91, 40.58], [3.94, 1.98, 40.58], [5.36, 1.96, 38.58], [1.06, 7.89, 38.58], [2.49, 7.91, 36.59], [3.94, 1.98, 36.59], [5.36, 1.96, 34.6], [1.06, 7.89, 34.6], [2.49, 7.91, 32.6], [3.94, 1.98, 32.6], [5.34, 1.97, 30.58], [1.06, 0.02, 30.62], [2.5, 7.87, 28.66], [3.9, 1.98, 28.54], [5.56, 1.98, 26.71], [1.11, 7.81, 26.68]], "largest_force_eV_per_A": 0.064}, "notes_on_the_results": {"warnings": ["The method joins the film to the table's slab again only where under 0.5 J/m² of work is left, so this joined cell is the search's own, and may not be the lowest. A lower one would have a higher work, and could have another line-up and dipole.", "The comparison with measurements had each search's own bare slabs and joined cell, so it doesn't test a work that is found this way."]}, "run_times": ["structure search with the learned potential PET-MAD and D3 (118 atoms): 247 s on 16 vCPUs (AMD EPYC).", "r²SCAN+rVV10 potentials and edges of a bulk crystal in our DFT code (20 atoms): 10 s on 16 vCPUs (AMD EPYC).", "HSE06 band edges of a bulk crystal in our DFT code (20 atoms): 62 s on 60 vCPUs (AMD EPYC).", "r²SCAN+rVV10 potentials and edges of a bulk crystal in our DFT code (4 atoms): 7 s on 16 vCPUs (Intel Xeon).", "HSE06 band edges of a bulk crystal in our DFT code (4 atoms): 9 s on 16 vCPUs (AMD EPYC).", "r²SCAN+rVV10 relaxation of a slab in our DFT code, 3 runs (70 to 118 atoms): 111 to 2,930 s each on 16 vCPUs (AMD EPYC, Intel Xeon).", "r²SCAN+rVV10 single point of a slab in our DFT code, 3 runs (70 to 118 atoms): 89 to 880 s each on 16 vCPUs (AMD EPYC, Intel Xeon).", "r²SCAN+rVV10 relaxation of a slab in our DFT code, 2 runs (48 atoms): 61 to 100 s each on 16 vCPUs (Intel Xeon).", "r²SCAN+rVV10 single point of a slab in our DFT code, 2 runs (48 atoms): 31 to 49 s each on 16 vCPUs (AMD EPYC, Intel Xeon).", "r²SCAN+rVV10 single point of the table's slab in our DFT code (70 atoms): 303 s on 16 vCPUs (AMD EPYC).", "HSE06 band edges of GdScO₃, at listed points and over the zone, in our DFT code (20 atoms): 14 s on 16 vCPUs (AMD EPYC).", "HSE06 band edges of AlGaAs₂, at listed points and over the zone, in our DFT code (4 atoms): 11 s on 16 vCPUs (AMD EPYC)."]}